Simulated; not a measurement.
{"property": "segregation of a dopant, solute or vacancy to a planar fault", "host": "Cu", "host_structure": "fcc", "fault": "top of the slip by 1/2[1 -1 0] on (1 1 0)", "guest": "S on a site of Cu", "series": ["Guests on sites of Cu at the top of the slip by 1/2[1 -1 0] on (1 1 0) in fcc Cu"], "definition": "A segregation energy is that of the cell with the guest at a site, less that with it at the reference, 10.8 Å from the fault's middle. A negative one means that the fault binds the guest. The crystal has slipped by 0.50 of the vector, where its energy is highest, so a negative one lowers the barrier to slip.", "method": "r²SCAN, with plane waves and PAW, in a fixed periodic cell of 136 sites, in which the faults lie 22 Å apart and the guest 8.8 Å from its images. The learned potential PET-MAD, which knows no charge, relaxed 15 starts, with the guest or its neighbours pushed off each site. r²SCAN relaxed every atom, from each ideal site, keeping each start's symmetry, with each atomic plane's centre held sideways. The plane waves faded out smoothly about a cutoff of 450 eV, with Gaussian smearing of 0.2 eV, and energies are taken to zero width. It was relaxed on 4×4×1 k-points, and its energy is on 7×7×2. The DFT code's search for lower electronic states ran on each final structure, on the coarser mesh, and included magnetic ones. PBEsol and RPBE repeated the main sites as single points on r²SCAN's structures, at 360 and 360 eV. The structures were scaled by 0.997 for PBEsol and 1.027 for RPBE, which brings the pure host to that functional's own volume. There is no spin–orbit coupling, and no vibration or temperature. Neighbours are listed out to 3.08 Å, or to 1.22 times the nearest one's distance if that is more.", "known_errors": "These segregation energies haven't been checked against measurements. Wider or longer cells, or denser k-meshes, moved the energies of ten substitutional solutes in nonmagnetic elemental metals by 0.005 eV (5%) on average, and at most by 0.02. Larger cells weren't tried in compounds. A search with three times the starts and no symmetry changed one of 13 cases drawn at random, none of them an interstitial, by over 0.01 eV. That was Ni in TiN, by 0.06, which can leave its site in several directions. A metal's expansion is an estimate, corrected by the finer mesh's stress and a guessed stiffness, and can differ by 0.05 Å from its relaxed structure's.", "segregation_energy_on_the_site_nearest_the_fault's_middle_eV": {"r2SCAN": -0.808, "PBEsol": -0.78, "RPBE": -0.702}, "agreement": "The methods agree on the sign. They span 0.106, or 14% of their mean size.", "sites": [{"height_ang": -0.75, "segregation_energy_eV": {"r2SCAN": -0.808, "PBEsol": -0.78, "RPBE": -0.702}, "r2SCAN": {"without_the_guest": {"neighbours_ang": "2 Cu at 2.328, 1 Cu at 2.465, 4 Cu at 2.476, 2 Cu at 2.528, 2 Cu at 2.932", "bader_charge_e": -0.02}, "neighbours_ang": "1 Cu at 2.323, 2 Cu at 2.330, 2 Cu at 2.393, 2 Cu at 2.404, 2 Cu at 2.607", "move_off_the_site_ang": 0.23, "bader_charge_e": -0.78, "segregation_on_the_coarser_mesh_eV": -0.831}}, {"height_ang": -1.9, "segregation_energy_eV": {"r2SCAN": -0.166, "PBEsol": -0.167, "RPBE": -0.142}, "r2SCAN": {"without_the_guest": {"neighbours_ang": "4 Cu at 2.476, 2 Cu at 2.528, 4 Cu at 2.551, 1 Cu at 2.557, 2 Cu at 2.932", "bader_charge_e": 0.01}, "neighbours_ang": "4 Cu at 2.477, 1 Cu at 2.503, 2 Cu at 2.553, 2 Cu at 2.567, 2 Cu at 2.591", "move_off_the_site_ang": 0.09, "bader_charge_e": -0.74, "segregation_on_the_coarser_mesh_eV": -0.202}}, {"height_ang": -3.21, "segregation_energy_eV": {"r2SCAN": -0.053}, "r2SCAN": {"without_the_guest": {"neighbours_ang": "1 Cu at 2.465, 1 Cu at 2.514, 4 Cu at 2.520, 2 Cu at 2.528, 4 Cu at 2.551", "bader_charge_e": 0.0}, "neighbours_ang": "1 Cu at 2.444, 2 Cu at 2.553, 4 Cu at 2.563, 4 Cu at 2.579, 1 Cu at 2.599", "move_off_the_site_ang": 0.04, "bader_charge_e": -0.74, "segregation_on_the_coarser_mesh_eV": -0.088}}, {"height_ang": -9.52, "segregation_energy_eV": {"r2SCAN": -0.021}, "r2SCAN": {"without_the_guest": {"neighbours_ang": "12 Cu at 2.529", "bader_charge_e": 0.0}, "neighbours_ang": "3 Cu at 2.546, 2 Cu at 2.550, 2 Cu at 2.557, 4 Cu at 2.572, 1 Cu at 2.599", "move_off_the_site_ang": 0.03, "bader_charge_e": -0.75, "segregation_on_the_coarser_mesh_eV": -0.026}}, {"height_ang": 10.78, "role": "the reference", "stands_at_eV": 0.0, "r2SCAN": {"without_the_guest": {"neighbours_ang": "12 Cu at 2.529", "bader_charge_e": 0.0}, "neighbours_ang": "6 Cu at 2.558, 4 Cu at 2.562, 2 Cu at 2.569", "move_off_the_site_ang": 0.0, "bader_charge_e": -0.75}}], "relaxation_volume_at_the_reference_from_the_cell's_pressure_r2SCAN_ang3": 3.8, "clean_fault_r2SCAN": {"energy_mJ_per_m2": 772, "expansion_along_the_normal_ang": 0.07, "volume_for_each_site_ang3": 11.47}, "perfect_crystal_r2SCAN": {"space_group": "Fm-3m (225)", "unstrained_cell_to_which_the_indices_refer": {"a_ang": 3.576, "b_ang": 3.576, "c_ang": 3.576, "alpha": 90.0, "beta": 90.0, "gamma": 90.0}, "bulk_modulus_at_fixed_shape_and_sites_GPa": 162}, "structures_r2SCAN": {"about": "The atoms are those nearest the guest, in Å from it, with z along the fault's normal.", "cell_ang": [[5.057, -7.151, 0.0], [5.057, 7.151, 0.0], [0.0, -1.788, 21.56]], "at_a_height_of_-0.75_ang": ["S 0.000 0.000 0.000", "Cu 0.000 -0.010 -2.323", "Cu 0.000 1.613 1.680", "Cu 0.000 -1.623 1.672", "Cu 1.298 1.784 -0.928", "Cu -1.298 1.784 -0.928", "Cu -1.297 -1.799 -0.928", "Cu 1.297 -1.799 -0.928", "Cu 2.596 -0.008 0.239", "Cu -2.596 -0.008 0.239", "Cu 1.317 -0.006 3.001", "Cu -1.317 -0.006 3.001", "Cu 2.560 -0.008 -2.253", "Cu -2.560 -0.008 -2.253", "Cu 0.000 3.536 0.287", "Cu 0.000 -3.553 0.289", "Cu 2.560 1.771 1.748", "Cu -2.560 1.771 1.748", "Cu -2.559 -1.785 1.749", "Cu 2.559 -1.785 1.749", "Cu 1.275 1.789 -3.490", "Cu -1.275 1.789 -3.490", "Cu -1.274 -1.805 -3.491", "Cu 1.274 -1.805 -3.491", "Cu 0.000 3.546 -2.217", "Cu 0.000 -3.561 -2.216", "Cu 3.808 1.805 -0.915", "Cu -3.808 1.805 -0.915", "Cu -2.530 -3.583 0.260", "Cu 2.530 -3.583 0.260"], "at_the_reference": ["S 0.000 0.000 0.000", "Cu 2.557 0.000 0.000", "Cu -2.557 0.000 0.000", "Cu 1.279 -1.808 1.283", "Cu 1.279 1.808 -1.283", "Cu -1.279 -1.808 1.283", "Cu -1.279 1.808 -1.283", "Cu 1.279 -1.810 -1.287", "Cu 1.279 1.810 1.287", "Cu -1.279 -1.810 -1.287", "Cu -1.279 1.810 1.287", "Cu 0.000 -0.002 -2.569", "Cu 0.000 0.002 2.569", "Cu 0.000 3.600 0.001", "Cu 0.000 -3.600 -0.001", "Cu 2.540 0.000 -2.558", "Cu 2.540 0.000 2.558", "Cu -2.540 0.000 -2.558", "Cu -2.540 0.000 2.558", "Cu 3.792 -1.783 1.271", "Cu 3.792 1.783 -1.271", "Cu -2.528 -3.576 0.000", "Cu -3.792 -1.783 1.271", "Cu -3.792 1.783 -1.271", "Cu -2.528 3.576 0.000", "Cu 0.000 -3.576 2.534", "Cu 0.000 3.576 -2.534", "Cu 0.000 3.578 2.534", "Cu 0.000 -3.578 -2.534", "Cu 1.265 -1.789 3.803"]}, "run_times": ["r²SCAN relaxation of the perfect crystal, in the DFT code (1 atoms): 12 s on 8 vCPUs (AMD EPYC).", "r²SCAN single points of the perfect crystal, in the DFT code (17 atoms): 338 s on 8 vCPUs (AMD EPYC).", "r²SCAN relaxations and single points along a slip, in the DFT code (17 atoms): 1,095 s on 16 vCPUs (AMD EPYC).", "a search of a guest's sites and forms on the learned potential PET-MAD (136 atoms): 61 s on 16 vCPUs (AMD EPYC).", "r²SCAN runs of the wide cell without a guest, in the DFT code, 2 runs (136 atoms): 200 to 1,100 s each on 16 vCPUs (Intel Xeon).", "r²SCAN relaxation and single point of a guest at one site, in the DFT code, 5 runs (136 atoms): 1,031 to 4,417 s each on 16 vCPUs (AMD EPYC, Intel Xeon).", "PBEsol search for the perfect crystal's volume, in the DFT code (1 atoms): 4 s on 8 vCPUs (AMD EPYC).", "PBEsol single points on r²SCAN's structures, in the DFT code, 3 runs (136 atoms): 478 to 720 s each on 16 vCPUs (AMD EPYC, Intel Xeon).", "RPBE search for the perfect crystal's volume, in the DFT code (1 atoms): 6 s on 8 vCPUs (AMD EPYC).", "RPBE single points on r²SCAN's structures, in the DFT code, 3 runs (136 atoms): 548 to 888 s each on 16 vCPUs (AMD EPYC, AMD EPYC 9755, Intel Xeon 6975P-C)."]}